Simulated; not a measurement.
{"formula": "Mg3Ru3Ge2Si", "space_group": "P-62m", "property": "Bader charges", "method": {"name": "r²SCAN, with Bader's analysis of the density", "program": "our DFT code", "known_error": "In our tests on over 100 crystals, our DFT code's and VASP's mean charges of an element differed by 0.01 e in the median, and by about 0.3 e at most, in perchlorates, where our DFT code's match a calculation with all the electrons."}, "notes": ["A Bader charge is not an oxidation state: in a salt it's usually smaller, and in an alloy it also counts how the atoms share the space.", "Our own script averages the atoms' charges, and gives any maximum of the density on a bond between two like atoms of a non-metal or metalloid to those atoms.", "Electrons between the atoms, as in an electride, count as an atom's unless the density has a maximum there."], "structure": {"cell": {"a": 6.877, "c": 3.277}, "sites": [["Mg", "3f", 0.385, 0, 0], ["Ru", "3g", 0.7397, 0, 0.5], ["Ge", "2d", "1/3", "2/3", 0.5], ["Si", "1a", 0, 0, 0]], "relaxed_in": "r²SCAN", "starting_structure": "a guess, made by putting other elements into another crystal's structure, and relaxing or resizing it with learned potentials"}, "values": {"mean_charges_e": {"Mg": 1.63, "Ru": -1.08, "Ge": -0.95, "Si": 0.26}, "mean_basin_volumes_Å3": {"Mg": 5.2, "Ru": 21.2, "Ge": 21.4, "Si": 12.2}}, "ground_state": {"method": "r²SCAN", "program": "our DFT code", "energy_above_hull_meV_per_atom": 7, "magnetic_order": "none"}, "run_times": {"this_property": ["Our DFT code, r²SCAN single point with Bader charges (9 atoms, 735 k-points): 36 s on 4 vCPUs (AMD EPYC)."]}}